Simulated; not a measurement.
{"formula": "Cs3KPo2", "space_group": "P-4m2", "property": "band gap", "method": {"name": "HSE06, without phonons or spin–orbit coupling, but for the values that name the coupling", "program": "dft", "known_error": "We have no test against measurement on compounds of Po or At, and in our tests on 56 of Tl, Pb or Bi, HSE06 without spin–orbit coupling missed the measured gap by 0.5 eV on average, and was usually too wide."}, "notes": ["The change that spin–orbit coupling makes to the gap is from HSE06 made self-consistent with it.", "In our tests on 16 gaps under 4 eV, HSE06 with the coupling was 0.2 eV narrower than measured on average, and it can be 1 eV narrower in an ionic crystal.", "The remaining notes are on the crystal's structure and ground state.", "Nearly all the compounds of Po from which the hull is built are copies of like elements' compounds, so a missing competing phase is likelier than usual."], "values": {"band_gap_eV": 2.06, "gap_type": "indirect", "valence_top_at": "M", "conduction_bottom_at": "Γ", "least_direct_gap_eV": 2.17, "least_direct_gap_at": "Γ", "band_gap_with_spin_orbit_eV": 1.54, "least_direct_gap_with_spin_orbit_eV": 1.59}, "structure": {"cell": {"a": 6.284, "c": 8.876}, "sites": [["Cs", "1a", 0, 0, 0], ["Cs", "1b", 0.5, 0.5, 0], ["Cs", "1c", 0.5, 0.5, 0.5], ["K", "1d", 0, 0, 0.5], ["Po", "2g", 0, 0.5, 0.261]], "relaxed_in": "r²SCAN+rVV10", "starting_structure": "a guess, made by putting other elements into another crystal's structure, with its cell estimated from like compounds, by learned potentials and a fit to DFT's volumes"}, "ground_state": {"method": "r²SCAN+rVV10", "program": "dft", "energy_above_hull_meV_per_atom": 56, "band_gap_eV": 1.62, "band_gap_with_spin_orbit_eV": 1.18, "magnetic_order": "none"}, "run_times": {"this_property": ["HSE06 single point (6 atoms, 32 k-points): 23 s on 16 vCPUs (Intel Xeon).", "HSE06 single point with band energies (6 atoms, 18 k-points, bands at 2 k-points): 20 s on 16 vCPUs (Intel Xeon).", "HSE06+SOC single point with band energies (6 atoms, 18 k-points, bands at 2 k-points): 5.0 min on 16 vCPUs (Intel Xeon).", "Together these used 92 vCPU-minutes."]}}